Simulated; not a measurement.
{"formula": "Cd3PtO2(BO3)2", "space_group": "C2/m", "property": "Bader charges", "method": {"name": "r²SCAN, with Bader's analysis of the density", "program": "our DFT code", "known_error": "In our tests on over 100 crystals, our DFT code's and VASP's mean charges of an element differed by 0.01 e in the median, and by about 0.3 e at most, in perchlorates, where our DFT code's match a calculation with all the electrons."}, "notes": ["Sites are numbered by element in the order of the structure's list, and are given only where an element's atoms differ by 0.05 e or more.", "A Bader charge is not an oxidation state: in a salt it's usually smaller, and in an alloy it also counts how the atoms share the space.", "Our own script averages the atoms' charges, and gives any maximum of the density on a bond between two like atoms of a non-metal or metalloid to those atoms.", "The values leave out spin–orbit coupling.", "The remaining notes are on the crystal's structure and ground state.", "The gap of an oxide of Zn, Cd, In or tetravalent Sn in r²SCAN is often half the real one."], "values": {"mean_charges_e": {"Cd": 1.39, "Pt": 1.59, "B": 2.41, "O": -1.32}, "charges_of_unlike_sites_e": {"Cd1": 1.35, "Cd2": 1.41, "O1": -0.96, "O2": -1.49, "O3": -1.5, "O4": -1.32}, "mean_basin_volumes_Å3": {"Cd": 14.1, "Pt": 13.2, "B": 1.6, "O": 13.0}}, "structure": {"cell": {"a": 17.605, "b": 3.277, "c": 5.648, "beta": 90.54}, "sites": [["Cd", "2a", 0, 0, 0], ["Cd", "4i", 0.186, 0, 0.6962], ["Pt", "2d", 0, 0.5, 0.5], ["B", "4i", 0.3549, 0, 0.81], ["O", "4i", 0.0539, 0, 0.6428], ["O", "4i", 0.3113, 0, 0.6098], ["O", "4i", 0.3293, 0, 0.0346], ["O", "4i", 0.4358, 0, 0.7914]], "relaxed_in": "r²SCAN", "starting_structure": "a guess, made by putting other elements into another crystal's structure, and relaxing or resizing it with learned potentials"}, "ground_state": {"method": "r²SCAN", "program": "our DFT code", "energy_above_hull_meV_per_atom": 0, "magnetic_order": "none"}, "run_times": {"this_property": ["Our DFT code, r²SCAN single point with Bader charges (14 atoms, 288 k-points): 11 s on 16 vCPUs (Intel Xeon)."]}}